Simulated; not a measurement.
{"subject": "Diffusion of Ru in place of Cu, with one Cu vacancy, along the (112)[1-10] symmetric tilt boundary of CuAl2 (θ phase)", "series": ["Vacancies, alone or with a guest, diffusing along the (112)[1-10] symmetric tilt boundary of CuAl2 (θ phase), in which the moving element changes", "Diffusion of Ru in place of Cu, with one Cu vacancy, along grain boundaries of CuAl2 (θ phase), in which the boundary changes"], "method": "Plane-wave PAW r²SCAN, at a cutoff of 450 eV, with no spin–orbit coupling, zero-point energy, tunnelling or entropy. The periodic cell has 138 sites and one defect, 9.8 Å from its images. Its size is fixed, as are the atoms at its second boundary, 12.1 Å away. The perfect crystal's cell has 96 sites, and meshes that are about as dense. A learned potential proposed the defect's forms and the hops between them, some of several atoms at once, within about 4.5 Å of the boundary. An optimiser of ours then relaxed on r²SCAN's forces the forms that might be lowest, and the forms and saddles of the lowest routes, aiming at 0.03 eV/Å, on 6 k-points and with a Gaussian smearing of 0.25 eV. It passed by those of the host's hops that the potential, corrected by the case's DFT results, put about 0.3 eV or more under their route's top. Hops in which atoms pass from site to site in a ring round the cell, or that take an antisite about half its width from the rest of the defect, were left out. Each relaxed hop was traced from end to end, in steps that move no atom by more than about 1 Å, so a short one may have no points but its ends and its top. No frequencies were calculated. Each energy is a single point on 31 k-points, with a search for lower electronic states, extrapolated from a smearing of 0.15 eV. There the program solves a few k-points and interpolates to the rest, and the search's trials take a coarser mesh. The other methods are such single points on r²SCAN's deciding structures, on 31 k-points, scaled to their own volume of CuAl2: PBEsol (360 eV, lengths × 1.0011) and RPBE (360 eV, lengths × 1.0199). Lengths, charges and moments are r²SCAN's. A route is a chain of hops that carries Ru on without end, at least partly along the named direction, and its migration barrier is its highest point over that defect's lowest form. A guest and its vacancy or extra atom travel together, within about half the cell's width, so routes on which they part are left out. Of the host's atoms only Cu was sent from site to site, so forms and routes with antisites weren't sought, though any that turned up count. They could raise or lower the barrier. Each migration barrier counts from the lowest state in its own cell, so where the boundary binds the mover it can have a higher one than the crystal and still carry more.", "known_errors": "In random cases without a gap, a second search, twice as hard and on another potential, changed the easiest direction's value by 0.03 eV on average (2% of the mean value), and by over 0.1 eV in 4 of 32, and the other direction's by 0.02 eV on average (1% of the mean value), and by over 0.1 eV in 3 of 32. In tests, mostly of metals' grain boundaries, a new search in a cell of about twice the area changed the easiest direction's value by 0.15 eV on average (8% of the mean value), and by over 0.1 eV in 7 of 12, and the other direction's by 0.13 eV on average (6% of the mean value), and by over 0.1 eV in 3 of 11. One ordered boundary or interface at 0 K isn't a real one, which is more disordered and has many routes. ", "lab_check": "Too few measurements could be compared to pass or fail our migration barriers in conducting compounds. The mean error of r²SCAN was 1.56 eV for 3 loosely measured activation energies of guests in films of TiN (205% of their size, with all of ours too high). Such measurements disagree widely, and a film may have open gaps between its grains.", "clean_boundary": {"method": "r²SCAN", "crystal": "θ phase", "disorientation_deg": 59.03, "energy_J_m2": 0.232, "excess_volume_A": 0.06, "roomiest_hole_radius_A": 2.33, "roomiest_hole_radius_in_the_bulk_A": 1.85, "repeat_in_coincidence_cells": 2, "found_by": "A search of 14,672 trials on interatomic potentials, ranked by the learned PET-MAD, varied the grains' slide, the boundary's number of atoms and its repeat, at the crystal's composition. r²SCAN relaxed the lowest candidates, and this is the lowest of those that ended soundly, or the simplest that ties with it."}, "doubts": ["At the boundary a lone Cu vacancy's lowest route passes through antisites in r²SCAN. Those weren't sought systematically beside the guest, so the guest's barrier may be too high, and its values don't compare with that vacancy's.", "Some of these results are doubtful; see the notes after them."], "in_the_perfect_crystal": [{"defect": "Ru in place of Cu, with one Cu vacancy", "searched": {"PET-MAD": {"starts": 111, "forms": 49, "paths": 293}, "r²SCAN": {"forms": 14, "paths": 8, "further_tops_looked_at": 1}}, "forms": [{"form": "A", "Ru": {"neighbours_A": {"Cu": [2.49, 2.49], "Al": [2.53, 2.53, 2.53, 2.54, 2.54, 2.54, 2.54, 2.54]}, "next_atom_beyond_those_A": 4.26, "Voronoi_volume_A3": 12.1, "from_the_nearest_Cu_site_A": 0.0, "Bader_charge_e": -4.14, "moment_muB": -0.0}, "emptiest_Cu_site_before_it_was_emptied": {"neighbours_A": {"Cu": [2.4, 2.4], "Al": [2.56, 2.56, 2.56, 2.56, 2.56, 2.56, 2.56, 2.56]}, "next_atom_beyond_those_A": 4.24, "Voronoi_volume_A3": 12.1}, "nearest_atom_to_that_site_now_A": 2.34, "Ru_to_that_A": 6.0, "over_the_lowest_form_eV": {"r²SCAN": 0.0}}, {"form": "B", "Ru": {"neighbours_A": {"Cu": [2.49, 2.49], "Al": [2.53, 2.53, 2.53, 2.54, 2.54, 2.54, 2.54, 2.55]}, "next_atom_beyond_those_A": 4.26, "Voronoi_volume_A3": 12.1, "from_the_nearest_Cu_site_A": 0.0, "Bader_charge_e": -4.12, "moment_muB": -0.0}, "emptiest_Cu_site_before_it_was_emptied": {"neighbours_A": {"Cu": [2.4, 2.4], "Al": [2.56, 2.56, 2.56, 2.56, 2.56, 2.56, 2.56, 2.56]}, "next_atom_beyond_those_A": 4.24, "Voronoi_volume_A3": 12.1}, "nearest_atom_to_that_site_now_A": 2.32, "Ru_to_that_A": 7.68, "over_the_lowest_form_eV": {"r²SCAN": 0.04}}, {"form": "C", "Ru": {"neighbours_A": {"Al": [2.49, 2.49, 2.49, 2.49, 2.55, 2.55, 2.55, 2.55], "Cu": [2.54]}, "next_atom_beyond_those_A": 4.13, "Voronoi_volume_A3": 13.1, "from_the_nearest_Cu_site_A": 0.09, "Bader_charge_e": -4.3, "moment_muB": -0.0}, "emptiest_Cu_site_before_it_was_emptied": {"neighbours_A": {"Cu": [2.4, 2.4], "Al": [2.56, 2.56, 2.56, 2.56, 2.56, 2.56, 2.56, 2.56]}, "next_atom_beyond_those_A": 4.24, "Voronoi_volume_A3": 12.1}, "nearest_atom_to_that_site_now_A": 2.31, "Ru_to_that_A": 2.31, "over_the_lowest_form_eV": {"r²SCAN": 0.07}}, {"form": "D", "Ru": {"neighbours_A": {"Cu": [2.49, 2.5], "Al": [2.53, 2.53, 2.53, 2.53, 2.54, 2.54, 2.54, 2.56]}, "next_atom_beyond_those_A": 4.25, "Voronoi_volume_A3": 12.1, "from_the_nearest_Cu_site_A": 0.02, "Bader_charge_e": -4.11, "moment_muB": -0.0}, "emptiest_Cu_site_before_it_was_emptied": {"neighbours_A": {"Cu": [2.4, 2.4], "Al": [2.56, 2.56, 2.56, 2.56, 2.56, 2.56, 2.56, 2.56]}, "next_atom_beyond_those_A": 4.24, "Voronoi_volume_A3": 12.1}, "nearest_atom_to_that_site_now_A": 2.32, "Ru_to_that_A": 4.89, "over_the_lowest_form_eV": {"r²SCAN": 0.1}}, {"form": "E", "Ru": {"neighbours_A": {"Al": [2.47, 2.48, 2.49, 2.53, 2.54, 2.55, 2.56], "Cu": [2.56, 2.61]}, "next_atom_beyond_those_A": 3.89, "Voronoi_volume_A3": 13.4, "from_the_nearest_Cu_site_A": 0.17, "Bader_charge_e": -3.74, "moment_muB": 0.0}, "antisites": ["Al on Cu, 4.2 Å from the empty site", "Cu on Al, 2.6 Å from the empty site"], "element_of_the_empty_site": "Cu", "emptiest_Cu_site_before_it_was_emptied": {"neighbours_A": {"Cu": [2.4, 2.4], "Al": [2.56, 2.56, 2.56, 2.56, 2.56, 2.56, 2.56, 2.56]}, "next_atom_beyond_those_A": 4.24, "Voronoi_volume_A3": 12.1}, "nearest_atom_to_that_site_now_A": 0.05, "Ru_to_that_A": 4.82, "host_atoms_well_off_their_sites": 2, "over_the_lowest_form_eV": {"r²SCAN": 1.47}}], "main_hops": [{"hop": 1, "between_forms": ["C", "C"], "atoms_that_move_A": [["Ru", 2.22]], "Ru_at_the_top": {"neighbours_A": {"Al": [2.49, 2.49, 2.49, 2.49]}, "next_atom_beyond_those_A": 2.99, "Voronoi_volume_A3": 15.2, "Bader_charge_e": -3.01, "moment_muB": 0.0}, "top_over_its_two_ends_eV": {"r²SCAN": [1.02, 1.02]}, "top_over_the_lowest_form_eV": {"r²SCAN": 1.09}}, {"hop": 2, "between_forms": ["D", "E"], "atoms_that_move_A": [["Cu", 2.52], ["Al", 2.51]], "Cu_at_the_top": {"neighbours_A": {"Al": [2.4, 2.42, 2.62, 2.69, 2.7], "Ru": [2.52], "Cu": [2.7]}, "next_atom_beyond_those_A": 3.17, "Voronoi_volume_A3": 16.3, "moment_muB": 0.0}, "top_over_its_two_ends_eV": {"r²SCAN": [1.68, 0.31]}, "top_over_the_lowest_form_eV": {"r²SCAN": 1.79}}], "lowest_route_in_any_direction": {"hops_in_a_repeat": 22, "repeat_A": 4.8, "highest_hop": 2, "migration_barrier_eV": {"r²SCAN": 1.79, "PBEsol": 1.8, "RPBE": 1.54}}}], "at_the_boundary": [{"defect": "Ru in place of Cu, with one Cu vacancy", "searched": {"PET-MAD": {"starts": 716, "forms": 578, "paths": 518}, "r²SCAN": {"forms": 33, "paths": 11, "further_tops_looked_at": 12}}, "forms": [{"form": "A", "Ru": {"height_A": 1.81, "neighbours_A": {"Al": [2.48, 2.53, 2.53, 2.55, 2.56, 2.6, 2.63, 2.68, 2.69], "Cu": [2.63, 2.83]}, "next_atom_beyond_those_A": 3.93, "Voronoi_volume_A3": 12.8, "from_the_nearest_Cu_site_A": 0.09, "moment_muB": 0.0}, "emptiest_Cu_site_before_it_was_emptied": {"height_A": 0.21, "neighbours_A": {"Al": [2.39, 2.44, 2.45, 2.52, 2.56, 2.6, 2.69], "Cu": [2.52, 2.74, 2.98]}, "next_atom_beyond_those_A": 3.19, "Voronoi_volume_A3": 13.1}, "nearest_atom_to_that_site_now_A": 2.09, "Ru_to_that_A": 5.0, "over_the_lowest_form_eV": {"r²SCAN": 0.0}}, {"form": "B", "Ru": {"height_A": 1.56, "neighbours_A": {"Al": [2.47, 2.48, 2.49, 2.51, 2.54, 2.59, 2.59, 2.62, 2.65], "Cu": [2.59]}, "next_atom_beyond_those_A": 4.05, "Voronoi_volume_A3": 12.4, "from_the_nearest_Cu_site_A": 0.04, "moment_muB": 0.0}, "emptiest_Cu_site_before_it_was_emptied": {"height_A": 0.03, "neighbours_A": {"Al": [2.43, 2.46, 2.58, 2.59, 2.62, 2.66, 2.77], "Cu": [2.48, 2.72]}, "next_atom_beyond_those_A": 3.1, "Voronoi_volume_A3": 13.8}, "nearest_atom_to_that_site_now_A": 2.18, "Ru_to_that_A": 4.83, "over_the_lowest_form_eV": {"r²SCAN": 0.07}}, {"form": "C", "Ru": {"height_A": 1.89, "neighbours_A": {"Al": [2.44, 2.46, 2.52, 2.56, 2.56, 2.57, 2.57, 2.6, 2.62], "Cu": [2.6]}, "next_atom_beyond_those_A": 4.03, "Voronoi_volume_A3": 12.4, "from_the_nearest_Cu_site_A": 0.04, "moment_muB": 0.0}, "antisites": ["Cu on Al, 2.7 Å from the empty site"], "atoms_between_sites": ["Al", "Al", "Al", "Cu"], "element_of_the_empty_site": "Cu", "emptiest_Cu_site_before_it_was_emptied": {"height_A": 0.03, "neighbours_A": {"Al": [2.43, 2.46, 2.58, 2.59, 2.62, 2.66, 2.77], "Cu": [2.48, 2.72]}, "next_atom_beyond_those_A": 3.1, "Voronoi_volume_A3": 13.8}, "nearest_atom_to_that_site_now_A": 1.5, "Ru_to_that_A": 2.75, "host_atoms_well_off_their_sites": 3, "over_the_lowest_form_eV": {"r²SCAN": 0.47}}, {"form": "D", "Ru": {"height_A": 0.04, "neighbours_A": {"Al": [2.43, 2.54, 2.55, 2.55, 2.63, 2.65, 2.71, 2.82, 3.05], "Cu": [2.7, 3.01, 3.07]}, "next_atom_beyond_those_A": 3.53, "Voronoi_volume_A3": 13.8, "from_the_nearest_Cu_site_A": 0.39, "moment_muB": 0.0}, "emptiest_Cu_site_before_it_was_emptied": {"height_A": 0.07, "neighbours_A": {"Al": [2.41, 2.54, 2.56, 2.61, 2.66, 2.69, 2.83, 2.87, 2.92], "Cu": [2.5, 2.89]}, "next_atom_beyond_those_A": 3.44, "Voronoi_volume_A3": 13.9}, "nearest_atom_to_that_site_now_A": 2.26, "Ru_to_that_A": 4.71, "over_the_lowest_form_eV": {"r²SCAN": 0.87}}, {"form": "E", "Ru": {"height_A": 0.04, "neighbours_A": {"Al": [2.47, 2.48, 2.54, 2.55, 2.55, 2.57, 2.71, 2.79, 2.97], "Cu": [2.72, 2.95]}, "next_atom_beyond_those_A": 3.32, "Voronoi_volume_A3": 13.4, "from_the_nearest_Cu_site_A": 0.59, "moment_muB": 0.0}, "emptiest_Cu_site_before_it_was_emptied": {"height_A": 1.85, "neighbours_A": {"Al": [2.49, 2.52, 2.52, 2.56, 2.56, 2.61, 2.68, 2.76, 2.94], "Cu": [2.53, 2.72]}, "next_atom_beyond_those_A": 3.91, "Voronoi_volume_A3": 13.0}, "nearest_atom_to_that_site_now_A": 2.17, "Ru_to_that_A": 3.17, "over_the_lowest_form_eV": {"r²SCAN": 1.16}}, {"form": "F", "Ru": {"height_A": 0.25, "neighbours_A": {"Al": [2.39, 2.42, 2.43, 2.5, 2.51, 2.61, 2.71, 2.93], "Cu": [2.75, 2.79]}, "next_atom_beyond_those_A": 3.84, "Voronoi_volume_A3": 13.2, "from_the_nearest_Cu_site_A": 1.28, "moment_muB": 0.0}, "antisites": ["Cu on Al, 2.7 Å from the empty site"], "atoms_between_sites": ["Al", "Al", "Al", "Al", "Al", "Al", "Cu", "Ru"], "element_of_the_empty_site": "Cu", "emptiest_Cu_site_before_it_was_emptied": {"height_A": 0.21, "neighbours_A": {"Al": [2.39, 2.44, 2.45, 2.52, 2.56, 2.6, 2.69], "Cu": [2.52, 2.74, 2.98]}, "next_atom_beyond_those_A": 3.19, "Voronoi_volume_A3": 13.1}, "nearest_atom_to_that_site_now_A": 2.02, "Ru_to_that_A": 4.84, "host_atoms_well_off_their_sites": 3, "over_the_lowest_form_eV": {"r²SCAN": 2.35}}], "main_hops": [{"hop": 1, "between_forms": ["C", "F"], "atoms_that_move_A": [["Ru", 2.33], ["Al", 1.13]], "Ru_at_the_top": {"height_A": 0.08, "neighbours_A": {"Al": [2.39, 2.4, 2.45, 2.48, 2.58, 2.83, 2.91], "Cu": [2.76, 2.8]}, "next_atom_beyond_those_A": 3.09, "Voronoi_volume_A3": 14.2, "moment_muB": 0.0}, "top": "A saddle that converged only to 0.17 eV/Å.", "top_over_its_two_ends_eV": {"r²SCAN": [2.15, 0.27]}, "top_over_the_lowest_form_eV": {"r²SCAN": 2.62}}, {"hop": 2, "between_forms": ["one that isn't listed", "one that isn't listed"], "atoms_that_move_A": [["Cu", 4.17], ["Cu", 0.84]], "Cu_at_the_top": {"height_A": 2.55, "neighbours_A": {"Al": [2.34, 2.36, 2.37, 2.54, 2.64], "Cu": [2.67]}, "next_atom_beyond_those_A": 2.95, "Voronoi_volume_A3": 15.7, "moment_muB": -0.0}, "top_over_the_lowest_form_eV": {"r²SCAN": 2.66}}, {"hop": 3, "between_forms": ["one that isn't listed", "D"], "atoms_that_move_A": [["Cu", 3.49]], "Cu_at_the_top": {"height_A": 1.86, "neighbours_A": {"Al": [2.27, 2.32, 2.32, 2.49, 2.52, 2.54]}, "next_atom_beyond_those_A": 2.88, "Voronoi_volume_A3": 14.2, "moment_muB": 0.0}, "top_over_the_lowest_form_eV": {"r²SCAN": 2.72}}, {"hop": 4, "between_forms": ["E", "D"], "atoms_that_move_A": [["Cu", 3.75]], "Cu_at_the_top": {"height_A": 0.04, "neighbours_A": {"Al": [2.3, 2.37, 2.41, 2.52, 2.61, 2.64, 2.8]}, "next_atom_beyond_those_A": 3.25, "Voronoi_volume_A3": 14.8, "moment_muB": -0.0}, "top_over_its_two_ends_eV": {"r²SCAN": [1.56, 1.85]}, "top_over_the_lowest_form_eV": {"r²SCAN": 2.72}}], "lowest_route_along_[1-10]": {"hops_in_a_repeat": 23, "repeat_A": {"[1-10]": 8.49, "[11-1]": 4.88}, "highest_hop": 4, "migration_barrier_eV": {"r²SCAN": 2.72, "PBEsol": 2.72, "RPBE": 2.42}}, "lowest_route_along_[11-1]": {"hops_in_a_repeat": 23, "repeat_A": {"[1-10]": 8.49, "[11-1]": 4.88}, "highest_hop": 4, "migration_barrier_eV": {"r²SCAN": 2.72, "PBEsol": 2.72, "RPBE": 2.42}}}], "result": {"in the perfect crystal": {"migration_barrier_eV": {"r²SCAN": 1.79, "PBEsol": 1.8, "RPBE": 1.54}}, "along [1-10]": {"migration_barrier_eV": {"r²SCAN": 2.72, "PBEsol": 2.72, "RPBE": 2.42}}, "along [11-1]": {"migration_barrier_eV": {"r²SCAN": 2.72, "PBEsol": 2.72, "RPBE": 2.42}}, "segregation_energy_eV_negative_if_bound": {"r²SCAN": -1.57, "PBEsol": -1.54, "RPBE": -1.36}, "easiest_top_over_the_lowest_state_in_the_perfect_crystal_eV": {"r²SCAN": 1.15, "PBEsol": 1.18, "RPBE": 1.05}, "easiest_direction_less_the_perfect_crystal_eV": {"r²SCAN": 0.94, "PBEsol": 0.92, "RPBE": 0.87}, "agreement": "The methods agree on the sign. In r²SCAN, PBEsol and RPBE the migration barrier is higher along the boundary. They span 0.07 eV, or 7% of the largest.", "with_the_segregation_energy_counted": {"about": "That difference plus the segregation energy is the change in the activation energy of the flux that this defect carries, while it's dilute and in equilibrium with the perfect crystal. A strongly bound one soon fills its sites, and then gains less. Another defect may carry more.", "easiest_direction_less_the_perfect_crystal_eV": {"r²SCAN": -0.63, "PBEsol": -0.62, "RPBE": -0.49}, "agreement": "The methods agree on the sign. In r²SCAN, PBEsol and RPBE that flux has a lower activation energy along the boundary. They span 0.14 eV, or 22% of the largest."}, "log10_rates": {"about": "The common logarithm of (kT/h) exp(−E/kT), per second, with that migration barrier as E. The prefactor is assumed, and entropies and correlation are left out, so it may be off by a few powers of ten. It's for a defect that is already there.", "at_100_C": {"easiest direction": {"r²SCAN": -23.8, "PBEsol": -23.8, "RPBE": -19.8, "spread": 4.0}, "perfect crystal": {"r²SCAN": -11.3, "PBEsol": -11.4, "RPBE": -7.9, "spread": 3.5}}, "at_400_C": {"easiest direction": {"r²SCAN": -7.2, "PBEsol": -7.2, "RPBE": -5.0, "spread": 2.2}, "perfect crystal": {"r²SCAN": -0.3, "PBEsol": -0.3, "RPBE": 1.6, "spread": 1.9}}}}, "structures": {"of": "Ru in place of Cu, with one Cu vacancy, at the boundary, relaxed in r²SCAN", "cell_A": [[8.4873, 4.8752, 0.0], [0.0, 9.7504, 0.0], [0.0, 0.0, 24.1337]], "boundary_at_z_A": 12.07, "symbols": "Al Al Al Al Al Al Al Al Al Al Al Al Al Al Al Cu Cu Cu Cu Cu Cu Cu Cu Cu Cu Cu Al Al Al Al Al Al Al Al Al Al Al Al Al Al Al Al Al Al Al Al Al Al Al Al Al Al Al Al Al Al Al Al Al Al Al Al Al Al Al Al Al Al Al Al Al Al Al Al Al Al Al Al Al Al Al Al Al Al Al Al Al Al Al Al Al Al Al Al Al Al Al Al Al Al Al Al Al Cu Cu Cu Cu Cu Cu Cu Cu Cu Cu Cu Cu Cu Cu Cu Cu Cu Cu Cu Cu Cu Cu Cu Cu Cu Cu Cu Cu Cu Cu Cu Cu Cu Ru", "lowest_form_A": [[5.26, 6.21, 0.24], [5.37, 11.35, 0.3], [1.02, 3.48, 0.87], [1.04, 8.43, 1.06], [6.68, 4.68, 1.79], [3.84, 9.62, 1.83], [6.82, 9.65, 1.85], [3.94, 4.65, 1.85], [4.6, 9.84, 22.17], [7.44, 8.48, 22.81], [7.35, 13.24, 23.09], [3.24, 3.05, 23.46], [3.14, 7.98, 23.46], [8.26, 5.86, 23.91], [8.46, 10.73, 23.94], [2.21, 10.49, 0.03], [5.4, 8.66, 0.21], [7.33, 7.24, 1.54], [7.44, 12.09, 1.56], [3.24, 7.19, 1.64], [3.24, 2.31, 1.65], [5.28, 12.27, 22.18], [5.28, 7.36, 22.19], [1.08, 7.25, 22.24], [1.07, 2.35, 22.29], [2.49, 5.52, 24.07], [1.13, 5.89, 2.4], [1.09, 1.11, 2.41], [5.35, 12.13, 3.08], [5.33, 7.29, 3.1], [8.25, 13.33, 3.78], [8.26, 8.42, 3.78], [2.43, 3.53, 3.84], [2.44, 8.4, 3.83], [5.36, 4.73, 4.48], [5.35, 9.61, 4.47], [1.1, 1.21, 5.23], [1.13, 6.1, 5.23], [6.73, 7.28, 5.86], [6.71, 12.17, 5.88], [4.0, 7.24, 5.92], [3.99, 2.37, 5.92], [1.11, 8.44, 6.54], [1.12, 3.57, 6.52], [5.35, 4.91, 7.32], [5.35, 9.8, 7.28], [8.28, 11.02, 7.93], [8.28, 6.17, 8.02], [2.46, 10.92, 8.01], [2.47, 6.05, 8.01], [5.39, 7.27, 8.66], [5.36, 12.12, 8.65], [1.1, 8.55, 9.33], [1.07, 3.77, 9.34], [6.74, 9.82, 9.86], [6.73, 4.99, 9.85], [3.79, 9.65, 10.16], [3.85, 4.77, 10.17], [1.13, 6.27, 11.07], [1.1, 1.27, 10.74], [5.28, 11.49, 11.42], [5.26, 6.7, 11.38], [0.1, 8.78, 11.86], [0.14, 3.94, 11.9], [3.12, 8.06, 12.41], [3.11, 3.14, 12.42], [7.42, 11.13, 13.1], [7.52, 6.36, 12.73], [1.74, 9.98, 13.75], [4.51, 5.08, 13.79], [1.81, 5.07, 13.82], [4.48, 9.95, 13.83], [7.35, 8.66, 14.46], [7.34, 13.7, 14.39], [3.14, 2.51, 15.18], [3.12, 7.39, 15.17], [0.22, 1.35, 15.83], [0.23, 6.22, 15.82], [6.02, 11.11, 15.86], [6.01, 6.24, 15.86], [3.11, 9.91, 16.51], [3.13, 5.04, 16.52], [7.37, 13.42, 17.25], [7.36, 8.56, 17.28], [1.75, 7.38, 17.9], [1.77, 2.49, 17.93], [4.47, 7.39, 17.96], [4.49, 12.27, 17.95], [7.37, 6.21, 18.58], [7.37, 11.09, 18.59], [3.12, 9.74, 19.34], [3.13, 4.87, 19.36], [0.2, 3.63, 19.99], [0.21, 8.51, 19.99], [6.03, 3.69, 20.04], [6.02, 8.57, 20.06], [3.13, 7.4, 20.68], [3.12, 2.51, 20.68], [7.38, 5.94, 21.37], [7.39, 10.94, 21.4], [1.72, 4.75, 21.91], [1.76, 9.66, 21.92], [4.55, 4.93, 22.08], [7.45, 6.03, 3.75], [7.49, 10.94, 3.8], [3.24, 6.0, 3.82], [3.23, 10.89, 3.84], [7.48, 4.86, 5.88], [7.48, 9.72, 5.85], [3.22, 9.67, 5.92], [3.24, 4.8, 5.92], [7.48, 13.38, 7.95], [7.49, 8.56, 7.9], [3.26, 8.47, 8.01], [3.22, 3.6, 8.02], [3.23, 2.35, 10.14], [3.19, 7.22, 10.13], [7.41, 12.25, 10.21], [6.14, 9.09, 12.11], [6.07, 4.16, 12.02], [1.04, 7.43, 13.66], [1.06, 2.59, 13.73], [5.22, 7.45, 13.74], [5.23, 12.32, 13.74], [0.98, 8.65, 15.79], [1.0, 3.77, 15.86], [5.23, 8.65, 15.88], [5.25, 3.79, 15.86], [0.99, 9.81, 17.91], [1.0, 4.94, 17.92], [5.25, 4.96, 17.96], [5.24, 9.84, 17.97], [1.0, 1.25, 20.01], [1.0, 6.12, 20.0], [5.26, 6.16, 20.05], [5.25, 11.02, 20.06], [7.44, 7.39, 10.26]], "top_of_the_easiest_route_A": [[5.26, 6.21, 0.24], [5.37, 11.35, 0.3], [1.02, 3.48, 0.87], [1.04, 8.43, 1.06], [6.68, 4.68, 1.79], [3.84, 9.62, 1.83], [6.82, 9.65, 1.85], [3.94, 4.65, 1.85], [4.6, 9.84, 22.17], [7.44, 8.48, 22.81], [7.35, 13.24, 23.09], [3.24, 3.05, 23.46], [3.14, 7.98, 23.46], [8.26, 5.86, 23.91], [8.46, 10.73, 23.94], [2.21, 10.49, 0.03], [5.4, 8.66, 0.21], [7.33, 7.24, 1.54], [7.44, 12.09, 1.56], [3.24, 7.19, 1.64], [3.24, 2.31, 1.65], [5.28, 12.27, 22.18], [5.28, 7.36, 22.19], [1.08, 7.25, 22.24], [1.07, 2.35, 22.29], [2.49, 5.52, 24.07], [1.14, 5.88, 2.38], [1.09, 1.11, 2.4], [5.35, 12.13, 3.07], [5.33, 7.29, 3.08], [8.26, 13.33, 3.76], [8.26, 8.43, 3.76], [2.43, 3.54, 3.82], [2.44, 8.41, 3.82], [5.36, 4.74, 4.45], [5.36, 9.61, 4.45], [1.1, 1.22, 5.2], [1.12, 6.11, 5.22], [6.72, 7.28, 5.84], [6.73, 12.16, 5.85], [4.01, 7.27, 5.88], [4.02, 2.39, 5.89], [1.09, 8.45, 6.55], [1.14, 3.58, 6.47], [5.39, 4.91, 7.29], [5.36, 9.77, 7.26], [8.23, 11.0, 7.92], [8.29, 6.09, 7.91], [2.48, 10.98, 7.97], [2.47, 6.09, 7.98], [5.38, 7.3, 8.54], [5.4, 12.11, 8.56], [1.02, 8.48, 9.36], [1.17, 3.83, 9.19], [6.61, 9.76, 9.82], [6.77, 4.95, 9.85], [3.91, 9.78, 10.01], [4.01, 4.87, 10.12], [1.06, 6.23, 10.94], [1.22, 1.14, 10.65], [5.58, 12.04, 11.31], [5.41, 7.11, 11.2], [-0.32, 8.55, 11.84], [0.44, 3.72, 11.66], [3.3, 8.52, 12.29], [3.24, 3.32, 12.39], [7.56, 11.53, 13.96], [7.63, 6.39, 12.56], [1.56, 9.94, 13.63], [4.37, 5.02, 14.22], [1.58, 5.05, 13.88], [5.14, 9.96, 13.48], [7.44, 8.67, 14.29], [7.12, 14.14, 14.44], [3.13, 2.45, 15.17], [3.15, 7.35, 15.14], [0.26, 1.31, 15.82], [0.23, 6.12, 16.12], [5.9, 11.07, 15.96], [6.03, 6.28, 16.03], [3.1, 9.84, 16.46], [3.08, 5.02, 16.62], [7.37, 13.4, 17.29], [7.34, 8.53, 17.26], [1.78, 7.37, 17.94], [1.76, 2.43, 17.94], [4.46, 7.4, 17.98], [4.44, 12.24, 18.05], [7.38, 6.18, 18.6], [7.36, 11.05, 18.64], [3.11, 9.72, 19.32], [3.13, 4.84, 19.43], [0.2, 3.58, 20.03], [0.21, 8.5, 19.98], [6.04, 3.68, 20.08], [6.02, 8.56, 20.06], [3.12, 7.4, 20.69], [3.12, 2.48, 20.7], [7.38, 5.94, 21.38], [7.39, 10.92, 21.42], [1.72, 4.75, 21.92], [1.75, 9.65, 21.92], [4.54, 4.93, 22.1], [7.46, 6.04, 3.73], [7.5, 10.94, 3.78], [3.23, 6.02, 3.81], [3.23, 10.9, 3.83], [7.49, 4.85, 5.84], [7.49, 9.71, 5.82], [3.22, 9.7, 5.88], [3.26, 4.83, 5.88], [7.48, 13.36, 7.94], [7.52, 8.54, 7.88], [3.2, 8.5, 7.95], [3.28, 3.67, 7.99], [3.29, 2.42, 10.1], [3.2, 7.31, 10.09], [7.58, 7.35, 10.02], [7.27, 10.31, 12.03], [3.26, 6.04, 12.3], [1.31, 7.46, 13.39], [1.12, 2.57, 13.67], [5.31, 7.31, 13.64], [5.24, 12.4, 13.81], [0.91, 8.53, 15.68], [0.97, 3.7, 15.87], [5.25, 8.64, 15.75], [5.21, 3.72, 16.04], [1.0, 9.76, 17.86], [1.01, 4.84, 18.01], [5.23, 4.96, 18.05], [5.24, 9.78, 17.97], [1.0, 1.2, 20.01], [0.99, 6.12, 20.03], [5.25, 6.16, 20.09], [5.25, 10.99, 20.08], [5.82, 4.74, 12.14]]}, "notes_on_the_results": {"doubts": ["For Ru in place of Cu, with one Cu vacancy, at the boundary: its route along [1-10] passes a form with an atom on another element's site, and such routes weren't sought systematically.", "For Ru in place of Cu, with one Cu vacancy, at the boundary: its route along [11-1] passes a form with an atom on another element's site, and such routes weren't sought systematically.", "For Ru in place of Cu, with one Cu vacancy, in the perfect crystal: its route in any direction passes a form with an atom on another element's site, and such routes weren't sought systematically."]}, "run_times": ["search for forms and paths on the learned potential PET-MAD, 2 runs (95 to 137 atoms): 22 to 7,057 s each on 16 vCPUs (Intel Xeon).", "r²SCAN relaxations of forms, paths and saddles in the DFT code, 29 runs (95 to 137 atoms): 10 to 274 s each on one H100.", "force constants on the learned potential PET-MAD, from which DFT's optimiser starts, 25 runs (95 to 137 atoms): 22 to 192 s each on 8 vCPUs (AMD EPYC, Intel Xeon).", "search for forms and paths on the learned potential PET-MAD, 18 runs (95 to 137 atoms): 2 to 2,899 s each on 8 vCPUs (AMD EPYC, Intel Xeon).", "r²SCAN single point, with a search for lower electronic states, in the DFT code, 17 runs (95 to 137 atoms): 18 to 29 s each on one H100.", "PBEsol stresses of the perfect crystal, for its lattice, in the DFT code (6 atoms): 51 s on 16 vCPUs (AMD EPYC).", "PBEsol single point, with a search for lower electronic states, in the DFT code, 6 runs (95 to 137 atoms): 14 to 32 s each on one H100.", "RPBE stresses of the perfect crystal, for its lattice, in the DFT code (6 atoms): 49 s on 16 vCPUs (AMD EPYC).", "RPBE single point, with a search for lower electronic states, in the DFT code, 7 runs (95 to 138 atoms): 14 to 18 s each on one H100.", "r²SCAN single point, with a search for lower electronic states, in the DFT code (138 atoms): 25 s on one H200.", "PBEsol single point, with a search for lower electronic states, in the DFT code (138 atoms): 15 s on one H200.", "r²SCAN relaxations of forms, paths and saddles in the DFT code, 12 runs (95 atoms): 246 to 1,938 s each on 8 vCPUs (AMD EPYC 9755, Intel Xeon, Intel Xeon 6975P-C).", "r²SCAN single point, with a search for lower electronic states, in the DFT code (96 atoms): 247 s on 8 vCPUs (AMD EPYC).", "PBEsol single point, with a search for lower electronic states, in the DFT code (96 atoms): 120 s on 8 vCPUs (AMD EPYC).", "RPBE single point, with a search for lower electronic states, in the DFT code (96 atoms): 129 s on 8 vCPUs (AMD EPYC)."]}